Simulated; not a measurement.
{"series": "Ordered monolayers: R–SO₃H → RSO₃* + ½ H₂; bare Ag(111); 3.97 molecules per nm²", "what_changes": "the tail", "about": "These values are gathered from the members' own records, and the series may have further members that aren't given here. A pair of members is compared in the methods that have both. The methods disagree on it if two put it in opposite orders, each by more than any stated margin, and it's otherwise too close to tell if one is within that margin. Signs are counted likewise. A percentage is null where the mean size is within the margin. Agreement between methods doesn't show that they're right.", "quantities": [{"quantity": "the energy of the equation, per molecule, in eV", "methods_and_checks": ["Plane-wave PAW DFT in VASP 6.6.1, at 0 K with no vibrations. rev-vdW-DF2 relaxed the structures, and r²SCAN+rVV10, optB88-vdW and BEEF-vdW are single points on those. These calculations missed our marks against measured monolayers, as their changes of work function are off by 69 to 87%, mostly too negative, and their energies are unchecked. A second, harder search of 55 random layers found a packing over 0.1 eV lower for 3 of them, by up to 0.3 eV (16%). It moved their changes of work function, which depend strongly on the packing, by about 0.14 eV (12%) on average, and by up to 1.6 eV."], "members": [{"member": "R = butyl", "rev-vdW-DF2": -1.09, "r²SCAN+rVV10": -1.39, "optB88-vdW": -1.38, "BEEF-vdW": -0.82}, {"member": "R = phenyl", "rev-vdW-DF2": -1.11, "r²SCAN+rVV10": -1.44, "optB88-vdW": -1.38, "BEEF-vdW": -0.82}, {"member": "R = octyl", "rev-vdW-DF2": -1.38, "r²SCAN+rVV10": -1.69, "optB88-vdW": -1.79, "BEEF-vdW": -1.09}, {"member": "R = dodecyl", "rev-vdW-DF2": -1.72, "r²SCAN+rVV10": -2.03, "optB88-vdW": -2.27, "BEEF-vdW": -1.35}, {"member": "R = octadecyl", "rev-vdW-DF2": -2.17, "r²SCAN+rVV10": -2.52, "optB88-vdW": -2.94, "BEEF-vdW": -1.54}], "agreement": {"margin": 0.1, "all methods": {"on_each_member's_sign": {"agree": 5, "disagree": 0}, "on_each_pair's_order": {"agree": 9, "disagree": 0, "too_close_to_tell": 1}}, "r²SCAN+rVV10 against rev-vdW-DF2": {"on_each_member's_sign": {"agree": 5, "disagree": 0}, "on_each_pair's_order": {"agree": 9, "disagree": 0, "too_close_to_tell": 1}, "mean_difference": -0.32, "mean_absolute_difference_as_percent_of_the_mean_size": 21.4, "mean_absolute_difference_in_changes_between_members_as_percent_of_their_mean_size": 4.3}, "optB88-vdW against rev-vdW-DF2": {"on_each_member's_sign": {"agree": 5, "disagree": 0}, "on_each_pair's_order": {"agree": 9, "disagree": 0, "too_close_to_tell": 1}, "mean_difference": -0.458, "mean_absolute_difference_as_percent_of_the_mean_size": 30.7, "mean_absolute_difference_in_changes_between_members_as_percent_of_their_mean_size": 45.5}, "BEEF-vdW against rev-vdW-DF2": {"on_each_member's_sign": {"agree": 5, "disagree": 0}, "on_each_pair's_order": {"agree": 9, "disagree": 0, "too_close_to_tell": 1}, "mean_difference": 0.37, "mean_absolute_difference_as_percent_of_the_mean_size": 24.8, "mean_absolute_difference_in_changes_between_members_as_percent_of_their_mean_size": 28.9}}}, {"quantity": "the change of work function, in eV", "methods_and_checks": ["Plane-wave PAW DFT in VASP 6.6.1, at 0 K with no vibrations. rev-vdW-DF2 relaxed the structures, and r²SCAN+rVV10, optB88-vdW and BEEF-vdW are single points on those. These calculations missed our marks against measured monolayers, as their changes of work function are off by 69 to 87%, mostly too negative, and their energies are unchecked. A second, harder search of 55 random layers found a packing over 0.1 eV lower for 3 of them, by up to 0.3 eV (16%). It moved their changes of work function, which depend strongly on the packing, by about 0.14 eV (12%) on average, and by up to 1.6 eV."], "members": [{"member": "R = butyl", "rev-vdW-DF2": -0.01, "r²SCAN+rVV10": 0.06, "optB88-vdW": 0.07, "BEEF-vdW": 0.21}, {"member": "R = phenyl", "rev-vdW-DF2": -1.12, "r²SCAN+rVV10": -1.08, "optB88-vdW": -1.1, "BEEF-vdW": -0.9}, {"member": "R = octyl", "rev-vdW-DF2": -1.04, "r²SCAN+rVV10": -0.99, "optB88-vdW": -0.99, "BEEF-vdW": -0.81}, {"member": "R = dodecyl", "rev-vdW-DF2": -1.02, "r²SCAN+rVV10": -0.97, "optB88-vdW": -0.99, "BEEF-vdW": -0.79}, {"member": "R = octadecyl", "rev-vdW-DF2": -1.04, "r²SCAN+rVV10": -0.99, "optB88-vdW": -1.0, "BEEF-vdW": -0.8}], "agreement": {"margin": 0.3, "all methods": {"on_each_member's_sign": {"agree": 4, "disagree": 0, "too_close_to_tell": 1}, "on_each_pair's_order": {"agree": 4, "disagree": 0, "too_close_to_tell": 6}}, "r²SCAN+rVV10 against rev-vdW-DF2": {"on_each_member's_sign": {"agree": 4, "disagree": 0, "too_close_to_tell": 1}, "on_each_pair's_order": {"agree": 4, "disagree": 0, "too_close_to_tell": 6}, "mean_difference": 0.052, "mean_absolute_difference_as_percent_of_the_mean_size": 6.1, "mean_absolute_difference_in_changes_between_members_as_percent_of_their_mean_size": 2.7}, "optB88-vdW against rev-vdW-DF2": {"on_each_member's_sign": {"agree": 4, "disagree": 0, "too_close_to_tell": 1}, "on_each_pair's_order": {"agree": 4, "disagree": 0, "too_close_to_tell": 6}, "mean_difference": 0.044, "mean_absolute_difference_as_percent_of_the_mean_size": 5.2, "mean_absolute_difference_in_changes_between_members_as_percent_of_their_mean_size": 6.2}, "BEEF-vdW against rev-vdW-DF2": {"on_each_member's_sign": {"agree": 4, "disagree": 0, "too_close_to_tell": 1}, "on_each_pair's_order": {"agree": 4, "disagree": 0, "too_close_to_tell": 6}, "mean_difference": 0.228, "mean_absolute_difference_as_percent_of_the_mean_size": 27.0, "mean_absolute_difference_in_changes_between_members_as_percent_of_their_mean_size": 2.2}}}]}